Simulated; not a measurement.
{"series": "Wet etching by OH⁻ with N(CH₃)₄⁺, with 3 further water molecules: Si–OSiH₃, with OH or NH₂ on the centre", "what_changes": "the number of NH₂ groups on the centre", "about": "These values are gathered from the members' own records, and the series may have further members that aren't given here. A pair of members is compared in the methods that have both. The methods disagree on it if two put it in opposite orders, each by more than any stated margin, and it's otherwise too close to tell if one is within that margin. Signs are counted likewise. A percentage is null where the mean size is within the margin. Agreement between methods doesn't show that they're right.", "quantities": [{"quantity": "the free-energy barrier at 25 °C, in kJ/mol, as the largest rise from the separate reactants, their complex or an intermediate", "methods_and_checks": ["Each cluster is a free molecule, whose name gives the bond that breaks after a dash, or as atoms 1 and 2 of its SMILES, and one step's rate isn't a film's etch rate. The functionals' values are def2-TZVPD single points by PySCF 2.15.1, in SMD water unless another continuum is named, on B3LYP-D4's structures, which a learned potential proposed, and with B3LYP-D4's vibrations. Any CCSD(T) is Psi4 1.11's DLPNO, with MP2's correction to the basis limit and ωB97M-V's solvation. The separate reactants are the cluster alone, and the etchant with its waters, each at 1 mol/L but for water, which is pure. Every method's barrier is along the path whose top is the lowest found by ωB97M-V, though it may start from a minimum beside that path, and every method's highest free energy is on that same path, which needn't be the lowest by the other methods. These calculations missed their check against measurements. ωB97M-V's barriers are 13 kJ/mol (17%) off on average for molecules in water, and order 49 of 53 clearly different pairs rightly, but its differences are about as far off as the measured ones are large. Against films' etch rates it's 27 kJ/mol (30%) off for Si, Ge and their compounds, and 44 (54%) too low for metals' oxides. It orders only 24 of 35 clear pairs of films rightly, and wrongly makes nitride faster than silica in dilute HF, and Ge slower than Si in H₂O₂.", "Water's own path also runs in such a bath, so a barrier above water's doesn't mean that this etchant slows the step.", "The etchant's parts start together, and the cost of bringing them together from a dilute bath is left out."], "members": [{"member": "Si(OH)₃–OSiH₃", "note": "Associative. Its zero leaves out the coming together of C₄H₁₂N⁺ and OH⁻ from a dilute bath, whose free energy is +6 kJ/mol by ωB97M-V at 1 mol/L, from three waters round each.", "ωB97M-V": 52.5, "PBE0-D3(BJ)": 59.3, "r²SCAN-D4": 53.4, "LC-ωPBE-D3(BJ)": 57.4, "ωB97M-V in C-PCM": 50.9}, {"member": "Si(NH₂)(OH)₂–OSiH₃", "note": "Associative. Its zero leaves out the coming together of C₄H₁₂N⁺ and OH⁻ from a dilute bath, whose free energy is +6 kJ/mol by ωB97M-V at 1 mol/L, from three waters round each.", "ωB97M-V": 50.6, "PBE0-D3(BJ)": 59.3, "r²SCAN-D4": 54.3, "LC-ωPBE-D3(BJ)": 54.2, "ωB97M-V in C-PCM": 47.7}, {"member": "Si(NH₂)₂(OH)–OSiH₃", "note": "Associative. Its zero leaves out the coming together of C₄H₁₂N⁺ and OH⁻ from a dilute bath, whose free energy is +6 kJ/mol by ωB97M-V at 1 mol/L, from three waters round each.", "ωB97M-V": 47.8, "PBE0-D3(BJ)": 55.0, "r²SCAN-D4": 50.8, "LC-ωPBE-D3(BJ)": 49.9, "ωB97M-V in C-PCM": 43.5}, {"member": "Si(NH₂)₃–OSiH₃", "note": "Associative. Its zero leaves out the coming together of C₄H₁₂N⁺ and OH⁻ from a dilute bath, whose free energy is +6 kJ/mol by ωB97M-V at 1 mol/L, from three waters round each.", "ωB97M-V": 56.7, "PBE0-D3(BJ)": 58.7, "r²SCAN-D4": 55.0, "LC-ωPBE-D3(BJ)": 59.7, "ωB97M-V in C-PCM": 58.0}], "agreement": {"margin": 4.0, "all methods": {"on_each_member's_sign": {"agree": 4, "disagree": 0}, "on_each_pair's_order": {"agree": 0, "disagree": 0, "too_close_to_tell": 6}}, "PBE0-D3(BJ) against ωB97M-V": {"on_each_member's_sign": {"agree": 4, "disagree": 0}, "on_each_pair's_order": {"agree": 1, "disagree": 0, "too_close_to_tell": 5}, "mean_difference": 6.17, "mean_absolute_difference_as_percent_of_the_mean_size": 11.9, "mean_absolute_difference_in_changes_between_members_as_percent_of_their_mean_size": 71.7}, "r²SCAN-D4 against ωB97M-V": {"on_each_member's_sign": {"agree": 4, "disagree": 0}, "on_each_pair's_order": {"agree": 1, "disagree": 0, "too_close_to_tell": 5}, "mean_difference": 1.47, "mean_absolute_difference_as_percent_of_the_mean_size": 4.5, "mean_absolute_difference_in_changes_between_members_as_percent_of_their_mean_size": 64.0}, "LC-ωPBE-D3(BJ) against ωB97M-V": {"on_each_member's_sign": {"agree": 4, "disagree": 0}, "on_each_pair's_order": {"agree": 3, "disagree": 0, "too_close_to_tell": 3}, "mean_difference": 3.4, "mean_absolute_difference_as_percent_of_the_mean_size": 6.6, "mean_absolute_difference_in_changes_between_members_as_percent_of_their_mean_size": 31.5}, "ωB97M-V in C-PCM against ωB97M-V": {"on_each_member's_sign": {"agree": 4, "disagree": 0}, "on_each_pair's_order": {"agree": 4, "disagree": 0, "too_close_to_tell": 2}, "mean_difference": -1.88, "mean_absolute_difference_as_percent_of_the_mean_size": 4.9, "mean_absolute_difference_in_changes_between_members_as_percent_of_their_mean_size": 63.3}}}, {"quantity": "the path's highest free energy above the separate reactants at 25 °C, in kJ/mol", "methods_and_checks": ["Each cluster is a free molecule, whose name gives the bond that breaks after a dash, or as atoms 1 and 2 of its SMILES, and one step's rate isn't a film's etch rate. The functionals' values are def2-TZVPD single points by PySCF 2.15.1, in SMD water unless another continuum is named, on B3LYP-D4's structures, which a learned potential proposed, and with B3LYP-D4's vibrations. Any CCSD(T) is Psi4 1.11's DLPNO, with MP2's correction to the basis limit and ωB97M-V's solvation. The separate reactants are the cluster alone, and the etchant with its waters, each at 1 mol/L but for water, which is pure. Every method's barrier is along the path whose top is the lowest found by ωB97M-V, though it may start from a minimum beside that path, and every method's highest free energy is on that same path, which needn't be the lowest by the other methods. These calculations missed their check against measurements. ωB97M-V's barriers are 13 kJ/mol (17%) off on average for molecules in water, and order 49 of 53 clearly different pairs rightly, but its differences are about as far off as the measured ones are large. Against films' etch rates it's 27 kJ/mol (30%) off for Si, Ge and their compounds, and 44 (54%) too low for metals' oxides. It orders only 24 of 35 clear pairs of films rightly, and wrongly makes nitride faster than silica in dilute HF, and Ge slower than Si in H₂O₂.", "Water's own path also runs in such a bath, so a barrier above water's doesn't mean that this etchant slows the step.", "The etchant's parts start together, and the cost of bringing them together from a dilute bath is left out."], "members": [{"member": "Si(OH)₃–OSiH₃", "ωB97M-V": 29.8, "PBE0-D3(BJ)": 34.1, "r²SCAN-D4": 26.6, "LC-ωPBE-D3(BJ)": 37.7, "ωB97M-V in C-PCM": 21.4}, {"member": "Si(NH₂)(OH)₂–OSiH₃", "ωB97M-V": 36.1, "PBE0-D3(BJ)": 40.7, "r²SCAN-D4": 34.7, "LC-ωPBE-D3(BJ)": 42.1, "ωB97M-V in C-PCM": 27.7}, {"member": "Si(NH₂)₂(OH)–OSiH₃", "ωB97M-V": 44.9, "PBE0-D3(BJ)": 46.7, "r²SCAN-D4": 43.5, "LC-ωPBE-D3(BJ)": 48.6, "ωB97M-V in C-PCM": 40.8}, {"member": "Si(NH₂)₃–OSiH₃", "ωB97M-V": 56.7, "PBE0-D3(BJ)": 58.7, "r²SCAN-D4": 55.0, "LC-ωPBE-D3(BJ)": 59.7, "ωB97M-V in C-PCM": 58.0}], "agreement": {"margin": 4.0, "all methods": {"on_each_member's_sign": {"agree": 4, "disagree": 0}, "on_each_pair's_order": {"agree": 6, "disagree": 0}}, "PBE0-D3(BJ) against ωB97M-V": {"on_each_member's_sign": {"agree": 4, "disagree": 0}, "on_each_pair's_order": {"agree": 6, "disagree": 0}, "mean_difference": 3.18, "mean_absolute_difference_as_percent_of_the_mean_size": 7.6, "mean_absolute_difference_in_changes_between_members_as_percent_of_their_mean_size": 12.0}, "r²SCAN-D4 against ωB97M-V": {"on_each_member's_sign": {"agree": 4, "disagree": 0}, "on_each_pair's_order": {"agree": 6, "disagree": 0}, "mean_difference": -1.92, "mean_absolute_difference_as_percent_of_the_mean_size": 4.6, "mean_absolute_difference_in_changes_between_members_as_percent_of_their_mean_size": 6.4}, "LC-ωPBE-D3(BJ) against ωB97M-V": {"on_each_member's_sign": {"agree": 4, "disagree": 0}, "on_each_pair's_order": {"agree": 6, "disagree": 0}, "mean_difference": 5.15, "mean_absolute_difference_as_percent_of_the_mean_size": 12.3, "mean_absolute_difference_in_changes_between_members_as_percent_of_their_mean_size": 19.0}, "ωB97M-V in C-PCM against ωB97M-V": {"on_each_member's_sign": {"agree": 4, "disagree": 0}, "on_each_pair's_order": {"agree": 6, "disagree": 0}, "mean_difference": -4.9, "mean_absolute_difference_as_percent_of_the_mean_size": 13.3, "mean_absolute_difference_in_changes_between_members_as_percent_of_their_mean_size": 37.3}}}]}